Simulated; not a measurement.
{"formula": "Fr2PtP2", "space_group": "Cmcm", "property": "orbital make-up of the electronic states", "method": {"name": "r²SCAN+rVV10, with Löwdin's projections of the states", "program": "our DFT code", "known_error": "In our tests on 61 crystals, our DFT code and VASP agreed within 0.05 eV on a centre and 1 point on a share nine times in ten, but another choice of orbitals often changes a share by 10 to 60% of itself, and typically moves a centre by 0.1 eV, or by 0.3 for an early metal's d and 0.7 for a metal's p."}, "notes": ["Our DFT code projects the states on free atoms' orbitals, made orthogonal by Löwdin's method, and our own script averages over energy, so counts and shares are approximate.", "A shell's centre is the mean energy of the middle 80% of its filled states, over all its element's atoms, and its marks are the means around their 10% and 90% points. Its count includes its share of the bonds, so a formally empty shell has one too.", "Energies are from the valence-band top, and states are counted down to −12 eV, or −17 for P 3p. A shell may have gaps between its marks, so its centre is a mean and needn't be a level. Weight in a distant band can pull a mark far out, and the centre too.", "The shares of the highest filled and the lowest empty state are means over any states that are degenerate with them. Those within 0.3 eV can differ, since a flatter band nearby can outweigh that state.", "The rest of the states lies in shells that aren't named, such as most elements' outer s, or in no orbital, as between the atoms. At the lowest empty state it is so large that the named shells are a poor description. Most metals' empty p shells aren't projected on, so their neighbours' counts and shares take in part of that weight.", "These states are calculated without spin–orbit coupling, which would split Pt 5d.", "The remaining notes are on the crystal's structure and ground state.", "Nearly all the compounds of Fr from which the hull is built are copies of like elements' compounds, so a missing competing phase is likelier than usual."], "caution": "The crystal's structure or ground state is in some doubt; see the notes after the results.", "values": {"filled_shells": {"Pt 5d": {"electrons_per_atom": 9.0, "centre_eV": -2.73, "lower_mark_eV": -5.3, "upper_mark_eV": -0.8}, "P 3p": {"electrons_per_atom": 3.9, "centre_eV": -3.0, "lower_mark_eV": -7.3, "upper_mark_eV": -0.6}}, "shares_within_0.3_eV_of_the_valence_band_top_percent": {"Pt 5d": 56, "P 3p": 32, "the rest": 12}, "shares_within_0.3_eV_of_the_conduction_band_bottom_percent": {"P 3p": 54, "Pt 5d": 7, "the rest": 39}, "shares_of_the_highest_filled_state_percent": {"Pt 5d": 76, "P 3p": 11, "the rest": 12}, "shares_of_the_lowest_empty_state_percent": {"P 3p": 50, "Pt 5d": 7, "the rest": 43}}, "structure": {"cell": {"a": 6.906, "b": 14.955, "c": 6.323}, "sites": [["Fr", "4c", 0, 0.2135, 0.25], ["Fr", "4c", 0, 0.5848, 0.25], ["Pt", "4a", 0, 0, 0], ["P", "8g", 0.158, 0.9037, 0.25]], "relaxed_in": "r²SCAN+rVV10", "starting_structure": "a guess, made by putting other elements into another crystal's structure, with its cell estimated from like compounds, by learned potentials and a fit to DFT's volumes"}, "ground_state": {"method": "r²SCAN+rVV10", "program": "our DFT code", "energy_above_hull_meV_per_atom": 0, "magnetic_order": "none"}, "notes_on_the_results": {"notes": ["The remaining notes are on the crystal's structure and ground state.", "At its size, the gap in r²SCAN+rVV10 is typically 20 to 40% too narrow, by our tests, and can be under half the real one."]}, "run_times": {"this_property": ["Our DFT code, r²SCAN+rVV10 single point with density of states (10 atoms, 4×4×4 k-mesh, 9×9×9 k-mesh for the density of states): 40 s on 16 vCPUs (Intel Xeon)."]}}